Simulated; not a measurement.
{"formula": "Ta7Te12", "space_group": "C2/m", "property": "Bader charges", "method": {"name": "r²SCAN+rVV10, with Bader's analysis of the density", "program": "our DFT code", "known_error": "In our tests on over 100 crystals, our DFT code's and VASP's mean charges of an element differed by 0.01 e in the median, and by about 0.3 e at most, in perchlorates, where our DFT code's match a calculation with all the electrons."}, "notes": ["Sites are numbered by element in the order of the structure's list, and are given only where an element's atoms differ by 0.05 e or more.", "A Bader charge is not an oxidation state: in a salt it's usually smaller, and in an alloy it also counts how the atoms share the space.", "Our own script averages the atoms' charges, and gives any maximum of the density on a bond between two like atoms of a non-metal or metalloid to those atoms.", "Electrons between the atoms, as in an electride, count as an atom's unless the density has a maximum there.", "The values leave out spin–orbit coupling.", "The remaining notes are on the crystal's structure and ground state.", "The magnetic orders were compared without spin–orbit coupling, which is strong on Ta, and can change which is lowest.", "r²SCAN+rVV10 can give a metal moments that are too large, or that the real one lacks, and can choose the wrong order."], "caution": "The crystal's structure or ground state is in some doubt; see the notes after the results.", "structure": {"cell": {"a": 6.393, "b": 11.073, "c": 14.142, "beta": 98.66}, "sites": [["Ta", "2a", 0, 0, 0], ["Ta", "4i", 0.0826, 0, 0.2481], ["Ta", "8j", 0.0835, 0.3333, 0.2503], ["Te", "4i", 0.2052, 0, 0.6213], ["Te", "4i", 0.3003, 0, 0.8795], ["Te", "8j", 0.2105, 0.1702, 0.1205], ["Te", "8j", 0.208, 0.3343, 0.6213]], "relaxed_in": "r²SCAN+rVV10", "starting_structure": "a guess, made by putting other elements into another crystal's structure, and relaxing or resizing it with learned potentials"}, "values": {"mean_charges_e": {"Ta": 1.21, "Te": -0.71}, "charges_of_unlike_sites_e": {"Te1": -0.62, "Te2": -0.8, "Te3": -0.8, "Te4": -0.62}, "mean_basin_volumes_Å3": {"Ta": 16.4, "Te": 31.7}}, "ground_state": {"method": "r²SCAN+rVV10", "program": "our DFT code", "energy_above_hull_meV_per_atom": 66, "magnetic_order": "ferromagnetic", "kind_of_order_is_decided_in_this_method": false}, "notes_on_the_results": {"notes": ["The remaining notes are on the crystal's structure and ground state.", "The magnetic order is undecided, since the lowest states are too close to rank with confidence."]}, "run_times": {"this_property": ["Our DFT code, r²SCAN+rVV10 single point with Bader charges (19 atoms, 256 k-points, spin-polarised): 3.0 min on 16 vCPUs (AMD EPYC)."]}}